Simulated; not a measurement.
{"material": "Pa-3 MgSe₂(100) on F-43m YNiBi(100)", "family": "junctions of semiconductors and insulators", "design": {"substrate": "YNiBi", "film": "MgSe2", "fit": 1}, "method": "One abrupt interface between two stoichiometric slabs in vacuum, at 0 K, with the film strained to the substrate. Indices are on the axes of each space group's standard setting. Each crystal was relaxed beforehand in r²SCAN+rVV10 in VASP. The learned potential PET-MAD ranked its faces and endings, and with D3 chose the arrangement, and but for magnetic metals and some other magnets set the film's thinning and inner displacements and each slab's far face, which DFT holds as they are. r²SCAN+rVV10 in our DFT code (PAW, 480 eV, dipole correction) relaxed up to 6 Å on each side of the interface, and the same atoms of each slab alone, for up to three pairs of endings. The values are those of the pair with the highest work of separation less the cost of its two cuts, which is the potential's less what the bare slabs gain in DFT. Band edges are those of the unstrained bulk crystals in HSE06, plus any spin–orbit shift from r²SCAN in VASP, lined up by the atoms' potentials in each slab's middle, and followed to the interface along any field there.", "check_against_measurements": {"summary": "The valence offsets were compared with published measurements on 103 pairs, whatever face was measured, and the conduction offsets on 40, many of them derived from measured gaps. They were 0.91 and 0.93 eV off (root mean square). Half of the valence offsets were within 0.38 eV, but 19 missed by over 1 eV, and the worst by 3.9 eV. Sorted afterwards, those with a face that is said to be made neutral by a partly filled plane, or with a warning of a field, did no better than predicting no change, and those with a gap of over 6 eV were about 1.2 eV off. The work and the dipole are unchecked. About a fifth of the library was added after this comparison: most of its magnets, ordered alloys and semimetals, every crystal of over 24 atoms, and those with Pr, Nd or a noble gas.", "properties": {"valence offset": {"bar": "missed, with a mean error in a change of 0.92 eV, against a bar of 0.35 and 1.76 for predicting no change", "least_change_taken_as_resolved": "0.95 eV"}, "conduction offset": {"bar": "missed, with a mean error in a change of 0.70 eV, against a bar of 0.35 and 1.42 for predicting no change", "least_change_taken_as_resolved": "0.95 eV"}}}, "known_limit": "Our DFT code often warns that a k-mesh, which is shifted off Γ, lacks the crystal's symmetry. For 107 bulk crystals with that warning, the HSE06 gaps were within 0.1 eV of VASP's. Its effect on the slabs is untested.", "warnings": ["Spin–orbit coupling may close or invert YNiBi's gap, which these edges don't allow for, so they may be out by a few tenths of an eV.", "Nothing tests how far the two crystals would react in time, or whether this interface could be grown. Other faces, endings or oxygen contents can give very different values."], "caution": "Some of these results are doubtful; see the notes after them.", "substrate": {"formula": "YNiBi", "space_group": "F-43m", "lattice_lengths_A": [6.427, 6.427, 6.427], "face": "(100)", "cells_in_the_ending": 2, "outer_planes_before_relaxing": "Ni, Y₂Bi₂ at 1.6 Å", "on_the_relaxed_bare_face": "each element's outermost atom lies at a depth of 0.0 Å for Ni, 1.0 Å for Bi and 1.2 Å for Y", "hse06_gap_eV": 0.22, "r2scan_rvv10_gap_without_spin_orbit_coupling_eV": 0.3, "spin_orbit_coupling_included": true, "bare_ionisation_energy_eV": 3.66, "bare_electron_affinity_eV": 3.44}, "film": {"formula": "MgSe2", "space_group": "Pa-3", "lattice_lengths_A": [6.441, 6.441, 6.441], "face": "(100)", "cells_in_the_ending": 1, "outer_planes_before_relaxing": "Se₂, Mg₂ at 0.7 Å, Se₂ at 1.4 Å", "on_the_relaxed_bare_face": "each element's outermost atom lies at a depth of 0.0 Å for Se and 0.9 Å for Mg", "note": "The lattice lengths are the unstrained crystal's, and the bare levels the strained film's.", "hse06_gap_eV": 2.67, "r2scan_rvv10_gap_without_spin_orbit_coupling_eV": 2.09, "spin_orbit_coupling_included": true, "bare_ionisation_energy_eV": 5.95, "bare_electron_affinity_eV": 3.29}, "fit": "1 cell of MgSe₂(100) on 2 of YNiBi(100), with [001] along [001], in 41.3 Å² and 78 atoms; the film is strained by −0.2% and −0.2% in the plane and +0.3% along its normal", "values": {"valence_offset_eV": -1.48, "conduction_offset_eV": 0.97, "work_of_separation_J_per_m2": 1.54, "shortest_distance_across_A": 2.3, "interface_dipole_eV": 0.81, "alignment": "straddling (type I), with the lower conduction edge in YNiBi and the higher valence edge in YNiBi"}, "standard_errors": {}, "definitions": {"valence_offset_eV": "The film's valence edge less the substrate's.", "conduction_offset_eV": "The film's conduction edge less the substrate's.", "work_of_separation_J_per_m2": "The energy to part the interface into two relaxed slabs, with the film still strained.", "shortest_distance_across_A": "The shortest distance between an atom of the substrate and one of the film.", "interface_dipole_eV": "How far joining raises the film's levels against the substrate's, from where a common vacuum level puts them."}, "search": ["the learned potential PET-MAD, with D3's dispersion, relaxed 32 placings, and has a work of separation of 1.47 J/m² for this one", "YNiBi(100) is made neutral by a partly filled outer plane, and ends, before relaxing and in 2 cells of its face, in Ni, Y₂Bi₂ at 1.6 Å", "MgSe₂ ends, before relaxing and in one cell of its face, in Se₂, Mg₂ at 0.7 Å, Se₂ at 1.4 Å"], "other_endings": [], "bonding": "shortest distance across 2.30 Å (Se–Ni, the film's atom first); contacts within 1.17 times their covalent radii and 0.7 Å of both atoms' shortest: Se–Ni 4.8 per nm² at 2.30–2.33 Å, Mg–Ni 2.4 per nm² at 2.70 Å, Se–Y 4.8 per nm² at 2.85–2.91 Å", "structure": {"cell_A": [[4.545, 4.545, 0.0], [-4.545, 4.545, 0.0], [0.0, 0.0, 56.0]], "symbols": "Ni Y Bi Y Bi Ni Ni Y Bi Y Bi Ni Ni Y Bi Y Bi Ni Ni Y Bi Y Bi Ni Ni Y Bi Y Bi Ni Ni Y Bi Y Bi Ni Ni Y Bi Y Bi Ni Se Se Mg Mg Se Se Se Se Mg Mg Se Se Se Se Mg Mg Se Se Se Se Mg Mg Se Se Se Se Mg Mg Se Se Se Se Mg Mg Se Se", "substrate_atoms": 42, "positions_from_the_learned_potential_A": [[-2.27, 4.55, 7.54], [4.52, 4.55, 8.77], [2.27, 6.78, 8.63], [0.02, 4.55, 8.77], [2.27, 2.32, 8.63], [0.0, 6.82, 10.32], [0.0, 2.28, 10.32], [-2.27, 6.82, 11.9], [-0.0, 4.55, 11.94], [-2.27, 2.28, 11.9], [-0.0, 0.0, 11.94], [-2.27, 4.54, 13.52], [2.27, 4.54, 13.52], [0.0, 0.0, 15.13], [-2.27, 2.27, 15.13], [0.0, 4.54, 15.13], [2.27, 2.27, 15.13], [0.0, 6.82, 16.74], [0.0, 2.27, 16.74], [2.27, 2.27, 18.34], [0.0, 4.54, 18.34], [-2.27, 2.27, 18.34], [0.0, 0.0, 18.34], [-2.27, 4.54, 19.95], [2.27, 4.54, 19.95], [0.0, 0.0, 21.56], [-2.27, 2.27, 21.56], [0.0, 4.54, 21.56], [2.27, 2.27, 21.56], [0.0, 6.82, 23.16], [0.0, 2.27, 23.16], [2.26, 2.28, 24.76], [-0.01, 4.55, 24.78], [2.27, 6.81, 24.77], [0.0, 9.08, 24.78], [-2.27, 4.54, 26.37], [2.28, 4.55, 26.39], [-0.02, 8.95, 28.06], [-2.2, 2.3, 27.97], [-0.0, 4.69, 28.02], [2.22, 2.25, 27.94], [0.08, 2.3, 29.4], [-2.05, 6.22, 48.46], [1.5, 7.21, 48.46], [-0.91, 3.98, 47.52], [3.8, 3.81, 47.52], [0.51, 1.65, 47.13], [1.48, 5.23, 47.12], [-0.85, 7.42, 45.09], [-1.85, 3.87, 45.1], [1.43, 6.11, 44.5], [1.38, 1.61, 44.5], [3.7, 4.85, 43.77], [0.12, 3.87, 43.77], [-2.16, 6.15, 41.92], [1.42, 7.12, 41.92], [-0.85, 3.88, 41.23], [3.69, 3.88, 41.23], [0.45, 1.61, 40.54], [1.42, 5.18, 40.54], [-0.86, 7.45, 38.69], [-1.82, 3.88, 38.69], [1.42, 6.15, 38.0], [1.42, 1.6, 38.0], [3.7, 4.85, 37.31], [0.12, 3.87, 37.31], [-2.16, 6.17, 35.48], [1.44, 7.14, 35.49], [-0.86, 3.93, 34.79], [3.73, 3.84, 34.76], [0.43, 1.64, 34.12], [1.47, 5.17, 34.15], [-0.8, 7.46, 32.25], [-1.85, 4.0, 32.21], [1.46, 6.27, 31.77], [1.48, 1.74, 31.72], [3.66, 5.13, 30.66], [0.19, 4.05, 30.87]], "relaxed_positions_A": [[-2.27, 4.55, 7.54], [4.52, 4.55, 8.77], [2.27, 6.78, 8.63], [0.02, 4.55, 8.77], [2.27, 2.32, 8.63], [0.0, 6.82, 10.32], [0.0, 2.28, 10.32], [-2.27, 6.82, 11.9], [-0.0, 4.55, 11.94], [-2.27, 2.28, 11.9], [-0.0, 0.0, 11.94], [-2.27, 4.54, 13.52], [2.27, 4.54, 13.52], [0.0, 0.0, 15.13], [-2.27, 2.27, 15.13], [0.0, 4.54, 15.13], [2.27, 2.27, 15.13], [0.0, 6.82, 16.74], [0.0, 2.27, 16.74], [2.27, 2.27, 18.34], [0.0, 4.54, 18.34], [-2.27, 2.27, 18.34], [0.0, 0.0, 18.34], [-2.27, 4.54, 19.95], [2.27, 4.54, 19.95], [0.0, 0.0, 21.56], [-2.27, 2.27, 21.56], [0.0, 4.54, 21.56], [2.27, 2.27, 21.56], [0.0, 6.82, 23.16], [0.0, 2.27, 23.16], [2.26, 2.27, 24.77], [0.01, 4.55, 24.77], [2.3, 6.81, 24.76], [0.01, 9.07, 24.78], [-2.26, 4.54, 26.36], [2.29, 4.57, 26.38], [-0.01, 8.99, 28.0], [-2.22, 2.29, 27.99], [0.01, 4.67, 28.0], [2.25, 2.25, 27.99], [0.09, 2.3, 29.41], [-2.12, 6.32, 48.46], [1.43, 7.31, 48.46], [-0.98, 4.07, 47.52], [3.74, 3.9, 47.52], [0.44, 1.75, 47.13], [1.41, 5.32, 47.12], [-0.92, 7.51, 45.09], [-1.92, 3.97, 45.1], [1.36, 6.21, 44.5], [1.32, 1.71, 44.5], [3.63, 4.94, 43.77], [0.05, 3.97, 43.77], [-2.22, 6.25, 41.92], [1.36, 7.22, 41.92], [-0.92, 3.98, 41.23], [3.63, 3.97, 41.23], [0.39, 1.7, 40.54], [1.35, 5.28, 40.54], [-0.92, 7.55, 38.69], [-1.89, 3.98, 38.69], [1.35, 6.25, 38.0], [1.35, 1.7, 38.0], [3.63, 4.94, 37.31], [0.05, 3.97, 37.31], [-2.24, 6.28, 35.46], [1.37, 7.23, 35.48], [-0.94, 4.03, 34.76], [3.66, 3.96, 34.74], [0.37, 1.75, 34.09], [1.39, 5.28, 34.12], [-0.83, 7.6, 32.21], [-1.93, 4.07, 32.18], [1.4, 6.34, 31.7], [1.48, 1.83, 31.67], [3.52, 5.15, 30.57], [0.14, 4.09, 30.85]], "largest_force_eV_per_A": 0.017}, "notes_on_the_results": {"warnings": ["YNiBi's bare levels, and so the dipole, are those of its partly filled plane, and may be far from a real surface's. So may the line-up, where the crystals hardly bond."]}, "run_times": ["structure search with the learned potential PET-MAD and D3 (78 atoms): 137 s on 16 vCPUs (AMD EPYC).", "r²SCAN+rVV10 potentials and edges of a bulk crystal in our DFT code, 2 runs (3 to 12 atoms): 10 to 12 s each on 16 vCPUs (AMD EPYC, Intel Xeon).", "HSE06 band edges of a bulk crystal in our DFT code, 2 runs (3 to 12 atoms): 12 to 14 s each on 16 vCPUs (AMD EPYC).", "r²SCAN+rVV10 relaxation of a slab in our DFT code, 3 runs (36 to 78 atoms): 32 to 689 s each on 16 vCPUs (AMD EPYC).", "r²SCAN+rVV10 single point of a slab in our DFT code, 3 runs (36 to 78 atoms): 27 to 129 s each on 16 vCPUs (AMD EPYC, Intel Xeon)."]}